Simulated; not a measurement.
{"property": "energy of slip along a plane", "host": "InSb", "host_structure": "zinc-blende", "slip": "slip by 1/2[1 -1 0] on (1 1 0)", "series": ["The slip by 1/2[1 -1 0] on (1 1 0) in zinc-blende crystals", "Slip in zinc-blende InSb"], "definition": "It's the generalised stacking-fault energy: the excess over the perfect crystal, for each unit of area, as the crystal above a plane slips on that below. Its highest value is the unstable fault energy, and isn't a dislocation's Peierls barrier. On the straight path the atoms and the cell relax only along the normal. Its second half mirrors its first. On the free path they also relax sideways, at right angles to the vector. No atom relaxes along the vector, and the plane keeps its smallest cell, so a lower route may exist.", "method": "r²SCAN in our DFT code, with plane waves and PAW, in a leaning periodic cell of 18 atoms with no vacuum, and one slip plane in its 21 Å. The learned potential PET-MAD mapped 187 shifts, up to 1.6 Å to either side of the straight path. Its lowest route gave the free path's starts. The plane waves faded out smoothly about a cutoff of 360 eV, with Gaussian smearing of 0.05 eV, and energies are taken to zero width. It was relaxed on 6×4×1 k-points, and its energy is on 10×7×1 (generalised). Our DFT code's search for lower electronic states ran on each final structure, and included magnetic ones. HSE06, PBEsol and LDA repeated the highest points as single points on r²SCAN's structures, at 300, 300 and 300 eV. The structures were scaled by 0.995 for PBEsol and 0.984 for LDA, which brings the pure host to that functional's own volume. HSE06 took the coarser mesh, and its energies add r²SCAN's change from that to the finer one. As one of a random few per cent, r²SCAN's single points were repeated in VASP 6.6.1, at 520 eV and from our DFT code's moments, on the coarser mesh and with our DFT code's change to the finer one added. There is no spin–orbit coupling, and no vibration or temperature. Neighbours are listed out to 3.46 Å, or to 1.22 times the nearest one's distance if that is more.", "known_errors": "The energy of slip hasn't been checked against measurements. Cells half as long again moved six curves' tops by 0.3% on average. A search on a wider grid, with about four times the points, found no lower unbroken path for any of 20 curves drawn at random.", "doubts": ["Some of these results are doubtful; see the notes after them."], "geometry_r2SCAN": {"vector_in_the_printed_cells_ang": [4.635, 0.0, 0.0], "its_length_ang": 4.635, "gap_between_the_atomic_planes_ang": 2.318}, "straight_path": {"highest_energy_mJ_per_m2": {"r2SCAN": 884, "HSE06": 933, "PBEsol": 700, "LDA": 735, "r2SCAN in VASP": 884}, "agreement": "The methods agree on the sign. They span 233, or 28% of their mean size.", "its_share_of_the_vector": 0.5, "steepest_slope_r2SCAN_GPa": 6.29, "curve_r2SCAN": {"share_of_the_vector": [0.062, 0.125, 0.188, 0.25, 0.312, 0.375, 0.438, 0.5], "energy_mJ_per_m2": [17.5, 70.5, 160, 287, 447, 627, 796, 884], "restoring_stress_GPa": [1.21, 2.46, 3.74, 5.01, 6.03, 6.29, 5.04, 0.0], "expansion_along_the_normal_ang": [-0.01, -0.04, -0.09, -0.15, -0.22, -0.28, -0.3, -0.38], "gap_on_the_mesh_eV": [0.84, 0.82, 0.77, 0.68, 0.55, 0.34, 0.02, 0.0], "shortest_distance_across_the_plane_ang": ["Sb–In 2.84", "Sb–In 2.86", "Sb–In 2.88", "Sb–In 2.92", "Sb–In 2.99", "Sb–In 3.10", "Sb–In 3.26", "Sb–In 3.39"]}, "at_the_highest_point_r2SCAN": {"on_the_coarser_mesh_mJ_per_m2": 884, "nearest_inequivalent_atoms": [{"element": "In", "height_ang": -1.23, "neighbours_ang": "1 Sb at 2.802, 2 Sb at 2.854, 2 Sb at 3.395", "bader_charge_e": 0.51}, {"element": "Sb", "height_ang": -0.93, "neighbours_ang": "2 In at 2.854, 1 In at 2.909, 2 In at 3.391", "bader_charge_e": -0.48}, {"element": "Sb", "height_ang": 0.64, "neighbours_ang": "2 In at 2.854, 1 In at 2.907, 2 In at 3.395", "bader_charge_e": -0.49}, {"element": "In", "height_ang": 0.93, "neighbours_ang": "1 Sb at 2.801, 2 Sb at 2.854, 2 Sb at 3.391", "bader_charge_e": 0.51}, {"element": "In", "height_ang": 3.04, "neighbours_ang": "2 Sb at 2.843, 1 Sb at 2.883, 1 Sb at 2.907", "bader_charge_e": 0.5}, {"element": "Sb", "height_ang": 3.2, "neighbours_ang": "1 In at 2.801, 1 In at 2.824, 2 In at 2.843", "bader_charge_e": -0.52}], "cell_ang": [[4.635, 0.0, 0.0], [0.0, 6.555, 0.0], [0.0, -3.278, 20.476]], "atoms_ang": ["In 2.318 3.278 1.397", "Sb 0.000 4.916 1.354", "In 0.000 0.000 3.641", "Sb 2.318 1.639 3.736", "In 2.318 3.278 6.111", "Sb 0.000 4.916 5.942", "In 0.000 0.000 8.214", "Sb 2.318 1.639 8.514", "In 0.000 3.278 10.368", "Sb 2.318 -1.639 10.076", "In 2.318 0.000 12.477", "Sb 0.000 1.639 12.640", "In 0.000 3.278 14.940", "Sb 2.318 -1.639 14.849", "In 2.318 0.000 17.187", "Sb 0.000 1.639 17.227", "In 0.000 3.278 19.527", "Sb 2.318 -1.639 19.531"]}}, "free_path": {"highest_energy_mJ_per_m2": {"r2SCAN": 769, "HSE06": 780, "PBEsol": 718, "LDA": 784, "r2SCAN in VASP": 775}, "agreement": "The methods agree on the sign. They span 66, or 9% of their mean size.", "its_share_of_the_vector": 0.5, "curve_r2SCAN": {"share_of_the_vector": [0.062, 0.125, 0.188, 0.25, 0.312, 0.375, 0.438, 0.5, 0.562, 0.625, 0.688, 0.75, 0.812, 0.875, 0.938], "energy_mJ_per_m2": [7.0, 60.0, 148, 268, 416, 577, 719, 769, 719, 577, 416, 268, 148, 60.0, 7.0], "restoring_stress_GPa": [1.23, 2.43, 3.6, 4.66, 5.44, 5.51, 3.51, 0.0, -3.51, -5.51, -5.44, -4.66, -3.6, -2.43, -1.23], "expansion_along_the_normal_ang": [-0.01, -0.03, -0.06, -0.11, -0.17, -0.26, -0.36, 0.3, -0.36, -0.26, -0.17, -0.11, -0.06, -0.03, -0.01], "move_to_the_side_ang": [-0.02, -0.02, -0.02, -0.03, -0.03, -0.03, -0.03, 0.0, -0.03, -0.03, -0.03, -0.03, -0.02, -0.02, -0.02], "gap_on_the_mesh_eV": [0.92, 0.9, 0.86, 0.8, 0.64, 0.3, 0.0, 0.65, 0.0, 0.3, 0.64, 0.8, 0.86, 0.9, 0.92], "shortest_distance_across_the_plane_ang": ["Sb–In 2.84", "Sb–In 2.85", "Sb–In 2.87", "Sb–In 2.90", "Sb–In 2.95", "Sb–In 3.00", "Sb–In 3.02", "Sb–Sb 3.90", "Sb–In 3.02", "Sb–In 3.00", "Sb–In 2.95", "Sb–In 2.90", "Sb–In 2.87", "Sb–In 2.85", "Sb–In 2.84"]}, "at_the_highest_point_r2SCAN": {"on_the_coarser_mesh_mJ_per_m2": 764, "nearest_inequivalent_atoms": [{"element": "In", "height_ang": -2.16, "neighbours_ang": "1 Sb at 2.796, 2 Sb at 2.825", "bader_charge_e": 0.5}, {"element": "Sb", "height_ang": -1.42, "neighbours_ang": "2 In at 2.825, 1 In at 2.846", "bader_charge_e": -0.44}, {"element": "Sb", "height_ang": 0.7, "neighbours_ang": "2 In at 2.825, 1 In at 2.837", "bader_charge_e": -0.44}, {"element": "In", "height_ang": 1.42, "neighbours_ang": "1 Sb at 2.799, 2 Sb at 2.825", "bader_charge_e": 0.5}, {"element": "In", "height_ang": 3.16, "neighbours_ang": "3 Sb at 2.838, 1 Sb at 2.863", "bader_charge_e": 0.49}, {"element": "Sb", "height_ang": 3.32, "neighbours_ang": "1 In at 2.799, 2 In at 2.839, 1 In at 2.853", "bader_charge_e": -0.53}], "cell_ang": [[4.635, 0.0, 0.0], [0.0, 6.555, 0.0], [0.0, -3.282, 21.154]], "atoms_ang": ["In 2.318 3.221 1.011", "Sb 0.000 4.859 0.979", "In 0.000 -0.036 3.271", "Sb 2.318 1.604 3.349", "In 2.318 3.184 5.739", "Sb 0.000 4.814 5.562", "In 0.000 0.312 7.461", "Sb 2.318 1.750 8.197", "In 0.000 3.589 11.035", "Sb 2.318 -1.517 10.321", "In 2.318 -0.093 12.774", "Sb 0.000 1.538 12.939", "In 0.000 3.239 15.230", "Sb 2.318 -1.676 15.160", "In 2.318 -0.059 17.497", "Sb 0.000 1.579 17.523", "In 0.000 3.231 19.828", "Sb 2.318 -1.688 19.831"]}}, "perfect_crystal_r2SCAN": {"space_group": "F-43m (216)", "unstrained_cell_to_which_the_indices_refer": {"a_ang": 6.555, "b_ang": 6.555, "c_ang": 6.555, "alpha": 90.0, "beta": 90.0, "gamma": 90.0}, "bulk_modulus_at_fixed_shape_and_sites_GPa": 43, "unstrained_gap_eV": 0.03, "atoms": [{"element": "In", "neighbours_ang": "4 Sb at 2.839", "bader_charge_e": 0.54}, {"element": "Sb", "neighbours_ang": "4 In at 2.839", "bader_charge_e": -0.54}]}, "notes_on_the_results": {"doubts": ["In HSE06 our DFT code warned of gap_may_close. That is a numerical caution on a cell with little or no gap, and not a finding."]}, "run_times": ["r²SCAN relaxation of the perfect crystal, in our DFT code (2 atoms): 9 s on 8 vCPUs (AMD EPYC).", "a search of paths of slip on the learned potential PET-MAD (12 atoms): 28 s on 16 vCPUs (AMD EPYC).", "r²SCAN single points of the perfect crystal, in our DFT code (18 atoms): 391 s on 8 vCPUs (Intel Xeon).", "r²SCAN relaxations and single points along a slip, in our DFT code, 3 runs (18 atoms): 250 to 2,108 s each on 16 vCPUs (AMD EPYC, Intel Xeon).", "HSE06 single points on r²SCAN's structures, in our DFT code (18 atoms): 650 s on 16 vCPUs (Intel Xeon).", "PBEsol search for the perfect crystal's volume, in our DFT code (2 atoms): 16 s on 8 vCPUs (Intel Xeon).", "PBEsol single points on r²SCAN's structures, in our DFT code (18 atoms): 92 s on 16 vCPUs (Intel Xeon 6975P-C).", "LDA search for the perfect crystal's volume, in our DFT code (2 atoms): 14 s on 8 vCPUs (Intel Xeon).", "LDA single points on r²SCAN's structures, in our DFT code (18 atoms): 57 s on 16 vCPUs (AMD EPYC)."]}